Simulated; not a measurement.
{"series": "Ordered monolayers: R = 12,12,12-trifluorododecyl; bare Cu(111); 3.64 molecules per nm²", "what_changes": "the head", "about": "These values are gathered from the members' own records, and the series may have further members that aren't given here. A pair of members is compared in the methods that have both. The methods disagree on it if two put it in opposite orders, each by more than any stated margin, and it's otherwise too close to tell if one is within that margin. Signs are counted likewise. A percentage is null where the mean size is within the margin. Agreement between methods doesn't show that they're right.", "quantities": [{"quantity": "the energy of the equation, per molecule, in eV", "methods_and_checks": ["Plane-wave PAW DFT in VASP 6.6.1, at 0 K with no vibrations. rev-vdW-DF2 relaxed the structures, and r²SCAN+rVV10, optB88-vdW and BEEF-vdW are single points on those. These calculations missed our marks against measured monolayers, as their changes of work function are off by 69 to 87%, mostly too negative, and their energies are unchecked. A second, harder search of 55 random layers found a packing over 0.1 eV lower for 3 of them, by up to 0.3 eV (16%). It moved their changes of work function, which depend strongly on the packing, by about 0.14 eV (12%) on average, and by up to 1.6 eV."], "members": [{"member": "R–COOH → RCOO* + ½ H₂", "rev-vdW-DF2": -1.52, "r²SCAN+rVV10": -1.77, "optB88-vdW": -2.03, "BEEF-vdW": -1.22}, {"member": "R–PO(OH)₂ → RPO₃H* + ½ H₂", "rev-vdW-DF2": -2.25, "r²SCAN+rVV10": -2.64, "optB88-vdW": -2.81, "BEEF-vdW": -1.54}, {"member": "R–SH → RS* + ½ H₂", "rev-vdW-DF2": -2.1, "r²SCAN+rVV10": -2.43, "optB88-vdW": -2.51, "BEEF-vdW": -1.4}], "agreement": {"margin": 0.1, "all methods": {"on_each_member's_sign": {"agree": 3, "disagree": 0}, "on_each_pair's_order": {"agree": 3, "disagree": 0}}, "r²SCAN+rVV10 against rev-vdW-DF2": {"on_each_member's_sign": {"agree": 3, "disagree": 0}, "on_each_pair's_order": {"agree": 3, "disagree": 0}, "mean_difference": -0.323, "mean_absolute_difference_as_percent_of_the_mean_size": 16.5, "mean_absolute_difference_in_changes_between_members_as_percent_of_their_mean_size": 19.2}, "optB88-vdW against rev-vdW-DF2": {"on_each_member's_sign": {"agree": 3, "disagree": 0}, "on_each_pair's_order": {"agree": 3, "disagree": 0}, "mean_difference": -0.493, "mean_absolute_difference_as_percent_of_the_mean_size": 25.2, "mean_absolute_difference_in_changes_between_members_as_percent_of_their_mean_size": 20.5}, "BEEF-vdW against rev-vdW-DF2": {"on_each_member's_sign": {"agree": 3, "disagree": 0}, "on_each_pair's_order": {"agree": 3, "disagree": 0}, "mean_difference": 0.57, "mean_absolute_difference_as_percent_of_the_mean_size": 29.1, "mean_absolute_difference_in_changes_between_members_as_percent_of_their_mean_size": 56.2}}}, {"quantity": "the change of work function, in eV", "methods_and_checks": ["Plane-wave PAW DFT in VASP 6.6.1, at 0 K with no vibrations. rev-vdW-DF2 relaxed the structures, and r²SCAN+rVV10, optB88-vdW and BEEF-vdW are single points on those. These calculations missed our marks against measured monolayers, as their changes of work function are off by 69 to 87%, mostly too negative, and their energies are unchecked. A second, harder search of 55 random layers found a packing over 0.1 eV lower for 3 of them, by up to 0.3 eV (16%). It moved their changes of work function, which depend strongly on the packing, by about 0.14 eV (12%) on average, and by up to 1.6 eV."], "members": [{"member": "R–COOH → RCOO* + ½ H₂", "rev-vdW-DF2": -0.17, "r²SCAN+rVV10": -0.22, "optB88-vdW": -0.14, "BEEF-vdW": -0.01}, {"member": "R–PO(OH)₂ → RPO₃H* + ½ H₂", "rev-vdW-DF2": 0.3, "r²SCAN+rVV10": 0.26, "optB88-vdW": 0.35, "BEEF-vdW": 0.45}, {"member": "R–SH → RS* + ½ H₂", "rev-vdW-DF2": 0.28, "r²SCAN+rVV10": 0.27, "optB88-vdW": 0.32, "BEEF-vdW": 0.44}], "agreement": {"margin": 0.3, "all methods": {"on_each_member's_sign": {"agree": 0, "disagree": 0, "too_close_to_tell": 3}, "on_each_pair's_order": {"agree": 2, "disagree": 0, "too_close_to_tell": 1}}, "r²SCAN+rVV10 against rev-vdW-DF2": {"on_each_member's_sign": {"agree": 0, "disagree": 0, "too_close_to_tell": 3}, "on_each_pair's_order": {"agree": 2, "disagree": 0, "too_close_to_tell": 1}, "mean_difference": -0.0333, "mean_absolute_difference_as_percent_of_the_mean_size": null, "mean_absolute_difference_in_changes_between_members_as_percent_of_their_mean_size": 8.5}, "optB88-vdW against rev-vdW-DF2": {"on_each_member's_sign": {"agree": 0, "disagree": 0, "too_close_to_tell": 3}, "on_each_pair's_order": {"agree": 2, "disagree": 0, "too_close_to_tell": 1}, "mean_difference": 0.04, "mean_absolute_difference_as_percent_of_the_mean_size": null, "mean_absolute_difference_in_changes_between_members_as_percent_of_their_mean_size": 4.3}, "BEEF-vdW against rev-vdW-DF2": {"on_each_member's_sign": {"agree": 0, "disagree": 0, "too_close_to_tell": 3}, "on_each_pair's_order": {"agree": 2, "disagree": 0, "too_close_to_tell": 1}, "mean_difference": 0.157, "mean_absolute_difference_as_percent_of_the_mean_size": null, "mean_absolute_difference_in_changes_between_members_as_percent_of_their_mean_size": 2.1}}}]}